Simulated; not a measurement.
{"formula": "RhSnF6", "space_group": "P-1", "property": "effective masses", "method": {"name": "r²SCAN without spin–orbit coupling or phonons, as the bare bands' conductivity masses, averaged over each edge's carriers at 300 K", "program": "The DFT code and BoltzTraP2 26.3.1", "known_error": "We have no test on magnets or on bands as narrow as its holes', whose masses depend strongly on the functional, and whose real carriers often hop as small polarons."}, "notes": ["A carrier's mass is the harmonic mean over directions.", "The distance to the next band is the least at one k-point, among the states within 0.1 eV of the edge.", "A density-of-states mass is that of one band with both spins which would hold as many carriers.", "Spin–orbit coupling on its heavy atoms can change the masses markedly.", "The moments are held in their order, which a real crystal may have lost at 300 K. Another order, even of nearly the same energy, can halve or double a heavy mass.", "Coordinates of k are in the reciprocal axes of the conventional cell.", "The remaining notes are on the crystal's structure and ground state.", "The magnetic orders were compared without spin–orbit coupling, which is strong on Rh, and can change which is lowest.", "r²SCAN can choose the wrong magnetic order, or give one to a crystal that really has none."], "caution": "Some of these results are doubtful; see the notes after them.", "values": {"electron_mass_mₑ": 2.7, "electron_masses_by_direction_mₑ": {"at 6° from c": 1.7, "at 8° from a": 2.9, "at 9° from the normal to the ac plane": 5.3}, "electron_density_of_states_mass_mₑ": 2.6, "effective_density_of_conduction_states_at_300_K_per_cm3": 1e+20, "conduction_bottom_at": "near k = (0.47, 0.25, 0.51)", "distance_to_the_next_conduction_band_of_its_spin_eV": 2.75, "distance_to_the_conduction_bottom_of_the_other_spin_eV": 0.48, "hole_mass_mₑ": 5.2, "hole_masses_by_direction_mₑ": {"at 20° from [01−1]": 2.8, "at 22° from [110]": 7.0, "at 9° from [1−1−1]": 13}, "hole_density_of_states_mass_mₑ": 3.5, "effective_density_of_valence_states_at_300_K_per_cm3": 1.6e+20, "valence_top_at": "Γ", "distance_to_the_next_valence_band_of_its_spin_eV": 0.43, "distance_to_the_valence_top_of_the_other_spin_eV": 0.26}, "structure": {"cell": {"a": 5.062, "b": 5.143, "c": 5.527, "alpha": 64.28, "beta": 89.51, "gamma": 61.48}, "sites": [["Rh", "1a", 0, 0, 0], ["Sn", "1f", 0.5, 0, 0.5], ["F", "2i", 0.1121, 0.143, 0.2566], ["F", "2i", 0.2493, 0.1573, 0.7437], ["F", "2i", 0.4301, 0.4499, 0.2736]], "relaxed_in": "r²SCAN", "starting_structure": "a guess, made by putting other elements into another crystal's structure, and relaxing or resizing it with learned potentials"}, "ground_state": {"method": "r²SCAN", "program": "dft", "energy_above_hull_meV_per_atom": 53, "magnetic_order": "ferromagnetic", "kind_of_order_is_decided_in_this_method": false}, "notes_on_the_results": {"notes": ["The gap of these bands, 1.08 eV, is well under HSE06's, 2.90, so their edges may be other states than the real ones, or have other shapes.", "The remaining notes are on the crystal's structure and ground state.", "The crystal's relaxation began in space group R-3 with 8 atoms in the primitive cell, and didn't keep that symmetry.", "The magnetic order is undecided, since the lowest states are too close to rank with confidence.", "Without a U, the gap in r²SCAN of a compound with moments on an open d shell can be several times too narrow."]}, "run_times": {"this_property": ["r²SCAN single point with band energies, 6 runs (8 atoms, 392 k-points, spin-polarised): from 14 s (bands at 215 k-points) to 23 s (bands at 294 k-points) on 16 vCPUs (AMD EPYC), summing to 1.9 min.", "BoltzTraP2, band interpolation and Boltzmann transport (8 atoms, 6 bands, 695 irreducible k-points): 16 s on 4 vCPUs (AMD EPYC).", "Together these used 32 vCPU-minutes."]}}